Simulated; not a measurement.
{"material": "Fm-3m LaP(100) on P4₂/mnm MgF₂(100)", "family": "junctions of semiconductors and insulators", "design": {"substrate": "MgF2", "film": "LaP", "fit": 1}, "method": "One abrupt interface between two stoichiometric slabs in vacuum, at 0 K, with the film strained to the substrate. Indices are on the axes of each space group's standard setting. Each crystal was relaxed beforehand in r²SCAN+rVV10 in VASP. The learned potential PET-MAD ranked its faces and endings, and with D3 chose the arrangement, and but for magnetic metals and some other magnets set the film's thinning and inner displacements and each slab's far face, which DFT holds as they are. r²SCAN+rVV10 in our DFT code (PAW, 480 eV, dipole correction) relaxed up to 6 Å on each side of the interface, and the same atoms of each slab alone, for up to three pairs of endings. The values are those of the pair with the highest work of separation less the cost of its two cuts, which is the potential's less what the bare slabs gain in DFT. Band edges are those of the unstrained bulk crystals in HSE06, plus any spin–orbit shift from r²SCAN in VASP, lined up by the atoms' potentials in each slab's middle, and followed to the interface along any field there.", "check_against_measurements": {"summary": "The valence offsets were compared with published measurements on 103 pairs, whatever face was measured, and the conduction offsets on 40, many of them derived from measured gaps. They were 0.91 and 0.93 eV off (root mean square). Half of the valence offsets were within 0.38 eV, but 19 missed by over 1 eV, and the worst by 3.9 eV. Sorted afterwards, those with a face that is said to be made neutral by a partly filled plane, or with a warning of a field, did no better than predicting no change, and those with a gap of over 6 eV were about 1.2 eV off. The work and the dipole are unchecked. About a fifth of the library was added after this comparison: most of its magnets, ordered alloys and semimetals, every crystal of over 24 atoms, and those with Pr, Nd or a noble gas.", "properties": {"valence offset": {"bar": "missed, with a mean error in a change of 0.92 eV, against a bar of 0.35 and 1.76 for predicting no change", "least_change_taken_as_resolved": "0.95 eV"}, "conduction offset": {"bar": "missed, with a mean error in a change of 0.70 eV, against a bar of 0.35 and 1.42 for predicting no change", "least_change_taken_as_resolved": "0.95 eV"}}}, "known_limit": "Our DFT code often warns that a k-mesh, which is shifted off Γ, lacks the crystal's symmetry. For 107 bulk crystals with that warning, the HSE06 gaps were within 0.1 eV of VASP's. Its effect on the slabs is untested.", "warnings": ["Nothing tests how far the two crystals would react in time, or whether this interface could be grown. Other faces, endings or oxygen contents can give very different values."], "caution": "Some of these results are doubtful; see the notes after them.", "substrate": {"formula": "MgF2", "space_group": "P4_2/mnm", "lattice_lengths_A": [4.586, 4.586, 3.027], "face": "(100)", "cells_in_the_ending": 1, "outer_planes_before_relaxing": "F, Mg at 0.9 Å, F at 1.8 Å, F at 2.3 Å", "on_the_relaxed_bare_face": "each element's outermost atom lies at a depth of 0.0 Å for F and 1.0 Å for Mg", "hse06_gap_eV": 9.63, "r2scan_rvv10_gap_without_spin_orbit_coupling_eV": 8.14, "spin_orbit_coupling_included": false, "bare_ionisation_energy_eV": 11.62, "bare_electron_affinity_eV": 1.98}, "film": {"formula": "LaP", "space_group": "Fm-3m", "lattice_lengths_A": [6.05, 6.05, 6.05], "face": "(100)", "cells_in_the_ending": 1, "outer_planes_before_relaxing": "LaP, LaP at 3.0 Å", "on_the_relaxed_bare_face": "each element's outermost atom lies at a depth of 0.0 Å for P and 0.0 Å for La", "note": "The lattice lengths are the unstrained crystal's, and the bare levels the strained film's.", "hse06_gap_eV": 0.07, "r2scan_rvv10_gap_without_spin_orbit_coupling_eV": 0.05, "spin_orbit_coupling_included": true, "bare_ionisation_energy_eV": 4.04, "bare_electron_affinity_eV": 3.97}, "fit": "3 cells of LaP(100) on 4 of MgF₂(100), with [001] along [001], in 55.5 Å² and 144 atoms; the film is strained by +1.1% and +0.1% in the plane and +0.2% along its normal", "values": {"valence_offset_eV": 7.24, "conduction_offset_eV": -2.32, "work_of_separation_J_per_m2": 0.45, "shortest_distance_across_A": 2.56, "interface_dipole_eV": -0.33, "alignment": "straddling (type I), with the lower conduction edge in LaP and the higher valence edge in LaP"}, "standard_errors": {}, "definitions": {"valence_offset_eV": "The film's valence edge less the substrate's.", "conduction_offset_eV": "The film's conduction edge less the substrate's.", "work_of_separation_J_per_m2": "The energy to part the interface into two relaxed slabs, with the film still strained.", "shortest_distance_across_A": "The shortest distance between an atom of the substrate and one of the film.", "interface_dipole_eV": "How far joining raises the film's levels against the substrate's, from where a common vacuum level puts them."}, "search": ["the learned potential PET-MAD, with D3's dispersion, relaxed 32 placings, and has a work of separation of 0.55 J/m² for this one", "MgF₂ ends, before relaxing and in one cell of its face, in F, Mg at 0.9 Å, F at 1.8 Å, F at 2.3 Å", "LaP ends, before relaxing and in one cell of its face, in LaP, LaP at 3.0 Å"], "other_endings": [], "bonding": "shortest distance across 2.56 Å (La–F, the film's atom first); contacts within 1.17 times their covalent radii and 0.7 Å of both atoms' shortest: La–F 5.4 per nm² at 2.56–2.67 Å", "structure": {"cell_A": [[-6.053, 0.0, 0.0], [-3.027, -9.173, 0.0], [0.0, 0.0, 56.0]], "symbols": "F Mg F F Mg F F Mg F F Mg F F Mg F F Mg F F Mg F F Mg F F Mg F F Mg F F Mg F F Mg F F Mg F F Mg F F Mg F F Mg F F Mg F F Mg F F Mg F F Mg F F Mg F F Mg F F Mg F F Mg F F Mg F F Mg F F Mg F F Mg F F Mg F F Mg F F Mg F F Mg F La P La P La P La P La P La P La P La P La P La P La P La P La P La P La P La P La P La P La P La P La P La P La P La P", "substrate_atoms": 96, "positions_from_the_learned_potential_A": [[-6.05, -2.95, 7.14], [-4.54, -2.35, 8.13], [-6.05, -1.28, 8.97], [-4.54, -3.63, 9.59], [-6.05, -4.58, 10.46], [-4.54, -0.93, 11.35], [-6.05, -3.21, 11.87], [-4.54, -2.29, 12.77], [-6.05, -1.39, 13.68], [-4.54, -3.68, 14.16], [-6.05, -4.59, 15.07], [-4.54, -0.9, 15.97], [-6.05, -3.2, 16.46], [-4.54, -2.29, 17.36], [-6.05, -1.39, 18.27], [-4.54, -3.68, 18.75], [-6.05, -4.59, 19.65], [-4.54, -0.89, 20.56], [-6.04, -3.22, 21.06], [-4.54, -2.29, 21.89], [-6.02, -1.37, 22.8], [-4.54, -3.52, 23.5], [-6.05, -4.52, 24.29], [-4.54, -0.59, 25.38], [-3.03, -2.95, 7.14], [-1.51, -2.35, 8.13], [-3.03, -1.28, 8.97], [-1.51, -3.63, 9.59], [-3.03, -4.58, 10.46], [-1.51, -0.93, 11.35], [-3.03, -3.21, 11.87], [-1.51, -2.29, 12.77], [-3.03, -1.39, 13.68], [-1.51, -3.68, 14.16], [-3.03, -4.59, 15.07], [-1.51, -0.9, 15.97], [-3.03, -3.2, 16.46], [-1.51, -2.29, 17.36], [-3.03, -1.39, 18.27], [-1.51, -3.68, 18.75], [-3.03, -4.59, 19.65], [-1.51, -0.9, 20.57], [-3.04, -3.22, 21.06], [-1.51, -2.29, 21.9], [-3.06, -1.37, 22.8], [-1.51, -3.71, 23.23], [-3.03, -4.52, 24.29], [-1.51, -1.18, 24.95], [-6.05, -7.53, 7.14], [-4.54, -6.94, 8.13], [-6.05, -5.86, 8.97], [-4.54, -8.22, 9.59], [-6.05, -9.17, 10.46], [-4.54, -5.51, 11.35], [-6.05, -7.8, 11.87], [-4.54, -6.88, 12.77], [-6.05, -5.97, 13.68], [-4.54, -8.27, 14.16], [-3.03, 0.0, 15.07], [-4.54, -5.49, 15.97], [-6.05, -7.78, 16.46], [-4.54, -6.88, 17.36], [-6.05, -5.97, 18.27], [-4.54, -8.27, 18.75], [-3.03, 0.0, 19.65], [-4.54, -5.48, 20.64], [-6.04, -7.82, 21.15], [-4.54, -6.87, 22.03], [-6.07, -5.97, 22.99], [-4.54, -8.17, 23.61], [-3.0, -0.14, 24.28], [-4.54, -5.38, 25.23], [-3.03, -7.53, 7.14], [-7.57, -6.94, 8.13], [-3.03, -5.86, 8.97], [-7.57, -8.22, 9.59], [-3.03, -9.17, 10.46], [-7.57, -5.51, 11.35], [-3.03, -7.8, 11.87], [-7.57, -6.88, 12.77], [-3.03, -5.97, 13.68], [-7.57, -8.27, 14.16], [0.0, 0.0, 15.07], [-7.57, -5.49, 15.97], [-3.03, -7.78, 16.46], [-7.57, -6.88, 17.36], [-3.03, -5.97, 18.27], [-7.57, -8.27, 18.75], [0.0, 0.0, 19.65], [-7.57, -5.5, 20.62], [-3.04, -7.82, 21.15], [-7.57, -6.89, 22.0], [-3.01, -5.97, 22.99], [-7.57, -8.23, 23.48], [-6.08, -0.14, 24.27], [-1.52, -4.37, 25.5], [-1.52, -0.09, 48.8], [-4.55, -0.09, 48.86], [-4.55, -0.09, 45.86], [-1.53, -0.09, 45.89], [-1.53, -0.1, 42.88], [-4.55, -0.1, 42.88], [-4.55, -0.1, 39.85], [-1.53, -0.1, 39.85], [-1.53, -0.1, 36.82], [-4.55, -0.1, 36.82], [-4.55, -0.1, 33.79], [-1.53, -0.1, 33.79], [-1.52, -0.08, 30.8], [-4.55, -0.11, 30.84], [-4.55, -0.08, 27.9], [-1.52, -0.02, 27.86], [-4.55, -3.15, 48.8], [-1.52, -3.15, 48.86], [-1.52, -3.15, 45.86], [-4.56, -3.15, 45.89], [-4.55, -3.16, 42.88], [-1.53, -3.16, 42.88], [-1.53, -3.16, 39.85], [-4.55, -3.16, 39.85], [-4.55, -3.16, 36.82], [-1.53, -3.16, 36.82], [-1.53, -3.16, 33.79], [-4.55, -3.16, 33.79], [-4.55, -3.16, 30.78], [-1.53, -3.14, 30.77], [-1.52, -3.13, 27.8], [-4.55, -3.16, 27.81], [-7.58, -6.2, 48.8], [-4.55, -6.21, 48.86], [-4.55, -6.21, 45.86], [-7.58, -6.21, 45.89], [-7.58, -6.21, 42.88], [-4.55, -6.21, 42.88], [-4.55, -6.21, 39.85], [-7.58, -6.21, 39.85], [-7.58, -6.21, 36.82], [-4.55, -6.21, 36.82], [-4.55, -6.21, 33.79], [-7.58, -6.21, 33.79], [-7.58, -6.2, 30.8], [-4.55, -6.2, 30.79], [-4.55, -6.21, 27.79], [-7.58, -6.31, 27.91]], "relaxed_positions_A": [[-6.05, -2.95, 7.14], [-4.54, -2.35, 8.13], [-6.05, -1.28, 8.97], [-4.54, -3.63, 9.59], [-6.05, -4.58, 10.46], [-4.54, -0.93, 11.35], [-6.05, -3.21, 11.87], [-4.54, -2.29, 12.77], [-6.05, -1.39, 13.68], [-4.54, -3.68, 14.16], [-6.05, -4.59, 15.07], [-4.54, -0.9, 15.97], [-6.05, -3.2, 16.46], [-4.54, -2.29, 17.36], [-6.05, -1.39, 18.27], [-4.54, -3.68, 18.75], [-6.05, -4.59, 19.65], [-4.54, -0.91, 20.51], [-6.04, -3.2, 21.02], [-4.54, -2.28, 21.89], [-6.01, -1.32, 22.75], [-4.54, -3.53, 23.45], [-6.04, -4.51, 24.28], [-4.54, -0.68, 25.33], [-3.03, -2.95, 7.14], [-1.51, -2.35, 8.13], [-3.03, -1.28, 8.97], [-1.51, -3.63, 9.59], [-3.03, -4.58, 10.46], [-1.51, -0.93, 11.35], [-3.03, -3.21, 11.87], [-1.51, -2.29, 12.77], [-3.03, -1.39, 13.68], [-1.51, -3.68, 14.16], [-3.03, -4.59, 15.07], [-1.51, -0.9, 15.97], [-3.03, -3.2, 16.46], [-1.51, -2.29, 17.36], [-3.03, -1.39, 18.27], [-1.51, -3.68, 18.75], [-3.03, -4.59, 19.65], [-1.51, -0.91, 20.53], [-3.04, -3.19, 21.02], [-1.51, -2.27, 21.93], [-3.07, -1.33, 22.76], [-1.51, -3.74, 23.18], [-3.04, -4.51, 24.28], [-1.51, -1.31, 24.82], [-6.05, -7.53, 7.14], [-4.54, -6.94, 8.13], [-6.05, -5.86, 8.97], [-4.54, -8.22, 9.59], [-6.05, -9.17, 10.46], [-4.54, -5.51, 11.35], [-6.05, -7.8, 11.87], [-4.54, -6.88, 12.77], [-6.05, -5.97, 13.68], [-4.54, -8.27, 14.16], [-3.03, 0.0, 15.07], [-4.54, -5.49, 15.97], [-6.05, -7.78, 16.46], [-4.54, -6.88, 17.36], [-6.05, -5.97, 18.27], [-4.54, -8.27, 18.75], [-3.03, 0.0, 19.65], [-4.54, -5.5, 20.61], [-6.04, -7.81, 21.13], [-4.54, -6.89, 22.06], [-6.07, -5.96, 22.95], [-4.54, -8.2, 23.58], [-2.98, -0.16, 24.32], [-4.54, -5.41, 25.16], [-3.03, -7.53, 7.14], [-7.57, -6.94, 8.13], [-3.03, -5.86, 8.97], [-7.57, -8.22, 9.59], [-3.03, -9.17, 10.46], [-7.57, -5.51, 11.35], [-3.03, -7.8, 11.87], [-7.57, -6.88, 12.77], [-3.03, -5.97, 13.68], [-7.57, -8.27, 14.16], [0.0, 0.0, 15.07], [-7.57, -5.49, 15.97], [-3.03, -7.78, 16.46], [-7.57, -6.88, 17.36], [-3.03, -5.97, 18.27], [-7.57, -8.27, 18.75], [0.0, 0.0, 19.65], [-7.57, -5.52, 20.58], [-3.04, -7.81, 21.13], [-7.57, -6.9, 22.02], [-3.01, -5.96, 22.95], [-7.57, -8.23, 23.49], [-6.09, -0.16, 24.32], [-1.52, -4.35, 25.45], [-1.52, -0.09, 48.74], [-4.54, -0.09, 48.8], [-4.55, -0.09, 45.81], [-1.52, -0.09, 45.83], [-1.52, -0.1, 42.83], [-4.55, -0.1, 42.83], [-4.55, -0.1, 39.8], [-1.52, -0.1, 39.8], [-1.52, -0.1, 36.77], [-4.55, -0.1, 36.77], [-4.55, -0.1, 33.74], [-1.52, -0.1, 33.74], [-1.52, -0.08, 30.72], [-4.55, -0.11, 30.75], [-4.55, -0.09, 27.82], [-1.52, -0.03, 27.65], [-4.54, -3.14, 48.74], [-1.52, -3.14, 48.8], [-1.52, -3.15, 45.81], [-4.55, -3.15, 45.83], [-4.55, -3.15, 42.83], [-1.52, -3.15, 42.83], [-1.52, -3.15, 39.8], [-4.55, -3.15, 39.8], [-4.55, -3.15, 36.77], [-1.52, -3.15, 36.77], [-1.52, -3.15, 33.74], [-4.55, -3.15, 33.74], [-4.55, -3.16, 30.7], [-1.52, -3.14, 30.68], [-1.52, -3.14, 27.71], [-4.55, -3.17, 27.7], [-7.57, -6.2, 48.74], [-4.54, -6.2, 48.8], [-4.55, -6.2, 45.81], [-7.58, -6.21, 45.83], [-7.57, -6.21, 42.83], [-4.55, -6.21, 42.83], [-4.55, -6.21, 39.8], [-7.57, -6.21, 39.8], [-7.57, -6.21, 36.77], [-4.55, -6.21, 36.77], [-4.55, -6.21, 33.74], [-7.57, -6.21, 33.74], [-7.57, -6.2, 30.72], [-4.55, -6.21, 30.71], [-4.55, -6.21, 27.72], [-7.58, -6.31, 27.78]], "largest_force_eV_per_A": 0.012}, "notes_on_the_results": {"warnings": ["r²SCAN all but closes LaP's gap, so its edges are less sure."]}, "run_times": ["structure search with the learned potential PET-MAD and D3 (144 atoms): 248 s on 16 vCPUs (AMD EPYC).", "r²SCAN+rVV10 potentials and edges of a bulk crystal in our DFT code, 2 runs (2 to 6 atoms): 3 to 5 s each on 16 vCPUs (AMD EPYC).", "HSE06 band edges of a bulk crystal in our DFT code, 2 runs (2 to 6 atoms): 5 to 6 s each on 16 vCPUs (AMD EPYC, Intel Xeon).", "r²SCAN+rVV10 relaxation of a slab in our DFT code, 3 runs (48 to 144 atoms): 56 to 738 s each on 16 vCPUs (AMD EPYC, Intel Xeon).", "r²SCAN+rVV10 single point of a slab in our DFT code, 3 runs (48 to 144 atoms): 37 to 115 s each on 16 vCPUs (AMD EPYC, Intel Xeon)."]}